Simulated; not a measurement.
{"formula": "La2PdGa7", "space_group": "P4mm", "property": "Bader charges", "method": {"name": "r²SCAN, with Bader's analysis of the density", "program": "our DFT code", "known_error": "In our tests on over 100 crystals, our DFT code's and VASP's mean charges of an element differed by 0.01 e in the median, and by about 0.3 e at most, in perchlorates, where our DFT code's match a calculation with all the electrons."}, "notes": ["Sites are numbered by element in the order of the structure's list, and are given only where an element's atoms differ by 0.05 e or more.", "A Bader charge is not an oxidation state: in a salt it's usually smaller, and in an alloy it also counts how the atoms share the space.", "Our own script averages the atoms' charges, and gives any maximum of the density on a bond between two like atoms of a non-metal or metalloid to those atoms.", "Electrons between the atoms, as in an electride, count as an atom's unless the density has a maximum there."], "structure": {"cell": {"a": 4.384, "c": 10.483}, "sites": [["La", "1a", 0, 0, 0], ["La", "1b", 0.5, 0.5, 0.4941], ["Pd", "1a", 0, 0, 0.3579], ["Ga", "1a", 0, 0, 0.5933], ["Ga", "1b", 0.5, 0.5, 0.1039], ["Ga", "1b", 0.5, 0.5, 0.8674], ["Ga", "2c", 0.5, 0, 0.2438], ["Ga", "2c", 0.5, 0, 0.7372]], "relaxed_in": "r²SCAN", "starting_structure": "a guess, made by putting other elements into another crystal's structure, and relaxing or resizing it with learned potentials"}, "values": {"mean_charges_e": {"La": 1.5, "Pd": -1.1, "Ga": -0.27}, "charges_of_unlike_sites_e": {"La1": 1.45, "La2": 1.54, "Ga1": -0.29, "Ga2": -0.53, "Ga3": -0.44, "Ga4": -0.02, "Ga5": -0.3}, "mean_basin_volumes_Å3": {"La": 23.0, "Pd": 22.1, "Ga": 19.1}}, "ground_state": {"method": "r²SCAN", "program": "our DFT code", "energy_above_hull_meV_per_atom": 0, "magnetic_order": "none"}, "run_times": {"this_property": ["Our DFT code, r²SCAN single point with Bader charges (10 atoms, 432 k-points): 44 s on 4 vCPUs (AMD EPYC)."]}}